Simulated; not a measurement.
{"material": "P-4m2 AlInAs₂(100) [zincblende (110)] on I4/mmm Nd₂O₂Te(103)", "family": "junctions of semiconductors and insulators", "design": {"substrate": "Nd2O2Te", "film": "AlInAs2", "fit": 1}, "method": "One abrupt interface between two stoichiometric slabs in vacuum, at 0 K, with the film strained to the substrate. Indices are on the axes of each space group's standard setting. Each crystal was relaxed beforehand in r²SCAN+rVV10 in VASP. The learned potential PET-MAD ranked its faces and endings, and with D3 chose the arrangement, and but for magnetic metals and some other magnets set the film's thinning and inner displacements and each slab's far face, which DFT holds as they are. r²SCAN+rVV10 in our DFT code (PAW, 480 eV, dipole correction) relaxed up to 6 Å on each side of the interface, and the same atoms of each slab alone, for up to three pairs of endings. The values are those of the pair with the highest work of separation less the cost of its two cuts, which is the potential's less what the bare slabs gain in DFT. Band edges are those of the unstrained bulk crystals in HSE06, plus any spin–orbit shift from r²SCAN in VASP, lined up by the atoms' potentials in each slab's middle, and followed to the interface along any field there.", "check_against_measurements": {"summary": "The valence offsets were compared with published measurements on 103 pairs, whatever face was measured, and the conduction offsets on 40, many of them derived from measured gaps. They were 0.91 and 0.93 eV off (root mean square). Half of the valence offsets were within 0.38 eV, but 19 missed by over 1 eV, and the worst by 3.9 eV. Sorted afterwards, those with a face that is said to be made neutral by a partly filled plane, or with a warning of a field, did no better than predicting no change, and those with a gap of over 6 eV were about 1.2 eV off. The work and the dipole are unchecked. About a fifth of the library was added after this comparison: most of its magnets, ordered alloys and semimetals, every crystal of over 24 atoms, and those with Pr, Nd or a noble gas.", "properties": {"valence offset": {"bar": "missed, with a mean error in a change of 0.92 eV, against a bar of 0.35 and 1.76 for predicting no change", "least_change_taken_as_resolved": "0.95 eV"}, "conduction offset": {"bar": "missed, with a mean error in a change of 0.70 eV, against a bar of 0.35 and 1.42 for predicting no change", "least_change_taken_as_resolved": "0.95 eV"}}}, "warnings": ["Under this face, AlInAs₂'s ordered cell has planes with unlike shares of In and Al, where a random alloy's are alike. So its bare levels and the values belong to this ordering and ending, and needn't be the alloy's.", "The 4f electrons of Nd are held in the core, as for a trivalent atom, by pslibrary's PAW files with an added f projector that was set by agreement with VASP.", "In real Nd₂O₂Te, 4f levels can lie inside this gap, which may then be narrower, and neither code has them.", "AlInAs₂ is a small ordered cell, which stands for a crystal whose mixed atoms are usually disordered. Its gap and band edges may differ from a random one's by a few tenths of an eV.", "Nothing tests how far the two crystals would react in time, or whether this interface could be grown. Other faces, endings or oxygen contents can give very different values."], "substrate": {"formula": "Nd2O2Te", "space_group": "I4/mmm", "lattice_lengths_A": [4.046, 4.046, 12.863], "face": "(103)", "cells_in_the_ending": 1, "outer_planes_before_relaxing": "O, Nd₂Te at 0.7 Å, O at 1.5 Å, O at 2.9 Å", "on_the_relaxed_bare_face": "each element's outermost atom lies at a depth of 0.0 Å for O, 0.7 Å for Te and 0.7 Å for Nd", "hse06_gap_eV": 2.17, "r2scan_rvv10_gap_without_spin_orbit_coupling_eV": 1.97, "spin_orbit_coupling_included": true, "bare_ionisation_energy_eV": 4.51, "bare_electron_affinity_eV": 2.33}, "film": {"formula": "AlInAs2", "space_group": "P-4m2", "lattice_lengths_A": [4.14, 4.14, 5.898], "face": "(100)", "cells_in_the_ending": 1, "outer_planes_before_relaxing": "AlAs, InAs at 2.1 Å", "on_the_relaxed_bare_face": "each element's outermost atom lies at a depth of 0.0 Å for As, 0.8 Å for Al and 2.3 Å for In", "note": "The lattice lengths are the unstrained crystal's, and the bare levels the strained film's.", "hse06_gap_eV": 1.4, "r2scan_rvv10_gap_without_spin_orbit_coupling_eV": 1.22, "spin_orbit_coupling_included": true, "bare_ionisation_energy_eV": 5.4, "bare_electron_affinity_eV": 4.0}, "fit": "3 cells of AlInAs₂(100) on 2 of Nd₂O₂Te(103), with [010] along [010], in 71.5 Å² and 142 atoms; the film is strained by −0.1% and −2.3% in the plane and +0.7% along its normal", "values": {"valence_offset_eV": 0.32, "conduction_offset_eV": -0.45, "work_of_separation_J_per_m2": 0.82, "shortest_distance_across_A": 1.8, "interface_dipole_eV": 1.21, "alignment": "straddling (type I), with the lower conduction edge in AlInAs₂ and the higher valence edge in AlInAs₂"}, "standard_errors": {}, "definitions": {"valence_offset_eV": "The film's valence edge less the substrate's.", "conduction_offset_eV": "The film's conduction edge less the substrate's.", "work_of_separation_J_per_m2": "The energy to part the interface into two relaxed slabs, with the film still strained.", "shortest_distance_across_A": "The shortest distance between an atom of the substrate and one of the film.", "interface_dipole_eV": "How far joining raises the film's levels against the substrate's, from where a common vacuum level puts them."}, "search": ["the learned potential PET-MAD, with D3's dispersion, relaxed 32 placings of 2 pairs of endings, and has a work of separation of 0.79 J/m² for this one", "Nd₂O₂Te ends, before relaxing and in one cell of its face, in O, Nd₂Te at 0.7 Å, O at 1.5 Å, O at 2.9 Å", "AlInAs₂ ends, before relaxing and in one cell of its face, in AlAs, InAs at 2.1 Å", "AlInAs₂'s indices are on its ordered cell's axes, and its (100) is the (110) face of its parent zincblende", "the potential has no spin, and was given La in place of Nd"], "other_endings": ["in the same DFT with AlInAs₂ ending in InAs, AlAs at 2.1 Å, which ranks 0.20 J/m² behind: valence offset −0.03 eV, conduction offset −0.80 eV, dipole +0.75 eV and work of separation 0.62 J/m², with a bare ionisation energy of 5.28 eV for AlInAs₂ and In–O nearest across (its joined cell's furthest atom, of In, moved 0.70 Å)"], "bonding": "shortest distance across 1.80 Å (Al–O, the film's atom first); contacts within 1.17 times their covalent radii and 0.7 Å of both atoms' shortest: Al–O 1.4 per nm² at 1.80 Å, Al–Te 1.4 per nm² at 2.80 Å, As–Nd 5.6 per nm² at 3.05–3.50 Å", "structure": {"cell_A": [[4.046, 0.0, 0.0], [0.0, 17.685, 0.0], [0.0, 0.0, 60.48]], "symbols": "O Nd Te Nd O O Nd Te Nd O O Nd Te Nd O O Nd Te Nd O O Nd Te Nd O O Nd Te Nd O O Nd Te Nd O O Nd Te Nd O O Nd Te Nd O O Nd Te Nd O O Nd Te Nd O O Nd Te Nd O O Nd Te Nd O O Nd Te Nd O In As Al As In As Al As In As Al As In As Al As In As Al As In As Al As In As Al As In As Al As In As Al As In As Al As In As Al As In As Al As In As Al As In As Al As In As Al As In As Al As In As Al As In As Al As", "substrate_atoms": 70, "positions_from_the_learned_potential_A": [[2.02, 3.98, 7.93], [2.02, 1.73, 8.64], [2.02, 7.79, 8.62], [4.04, 4.87, 8.65], [4.05, 2.64, 9.4], [2.02, 1.3, 10.91], [4.04, 7.85, 11.54], [2.02, 5.02, 11.61], [4.05, 2.17, 11.76], [2.02, 8.75, 12.4], [0.0, 7.38, 13.92], [0.0, 5.14, 14.59], [2.02, 2.26, 14.65], [2.02, 8.23, 14.72], [2.02, 5.99, 15.39], [0.0, 4.6, 16.86], [0.0, 2.37, 17.53], [0.0, 8.33, 17.6], [2.02, 5.45, 17.66], [2.02, 3.21, 18.33], [0.0, 1.83, 19.8], [2.02, 8.43, 20.47], [0.0, 5.55, 20.54], [2.02, 2.67, 20.6], [2.02, 0.44, 21.27], [2.02, 7.89, 22.85], [2.04, 5.62, 23.54], [0.02, 2.84, 23.59], [0.0, 8.8, 23.66], [0.0, 6.52, 24.41], [2.08, 5.0, 25.9], [2.19, 2.74, 26.59], [0.11, 0.1, 26.31], [0.05, 5.99, 26.72], [0.21, 3.4, 27.66], [0.0, 12.83, 7.93], [4.04, 10.57, 8.64], [4.04, 16.63, 8.62], [2.02, 13.71, 8.65], [2.02, 11.48, 9.4], [0.0, 10.15, 10.91], [2.02, 16.69, 11.54], [0.0, 13.86, 11.61], [2.02, 11.01, 11.76], [0.0, 17.59, 12.4], [2.02, 16.22, 13.92], [2.02, 13.99, 14.59], [0.0, 11.11, 14.65], [4.05, 17.07, 14.72], [0.0, 14.83, 15.39], [2.02, 13.44, 16.86], [2.02, 11.21, 17.53], [2.02, 17.17, 17.6], [4.05, 14.29, 17.66], [0.0, 12.06, 18.33], [2.02, 10.67, 19.8], [0.0, 17.27, 20.47], [2.02, 14.4, 20.54], [4.05, 11.52, 20.6], [0.0, 9.28, 21.27], [0.0, 16.75, 22.74], [4.02, 14.5, 23.43], [2.01, 11.59, 23.6], [2.03, 17.65, 23.59], [2.0, 15.39, 24.21], [3.98, 14.16, 25.76], [3.92, 11.95, 26.58], [1.69, 8.8, 26.86], [1.97, 15.06, 26.56], [1.89, 12.86, 27.15], [2.69, 6.99, 51.88], [0.67, 2.51, 52.55], [0.67, 3.6, 50.35], [2.7, 4.98, 50.27], [2.69, 6.56, 48.17], [0.67, 2.31, 48.22], [0.67, 3.6, 46.12], [2.69, 4.97, 46.12], [2.69, 6.54, 44.03], [0.67, 2.28, 44.03], [0.67, 3.6, 41.95], [2.69, 4.97, 41.95], [2.69, 6.54, 39.87], [0.67, 2.28, 39.87], [0.67, 3.6, 37.78], [2.69, 4.97, 37.78], [2.69, 6.54, 35.7], [0.67, 2.28, 35.7], [0.65, 3.58, 33.58], [2.69, 4.96, 33.6], [2.77, 6.56, 31.53], [0.51, 2.36, 31.39], [0.29, 3.89, 29.4], [2.33, 5.29, 29.31], [2.69, 1.09, 51.88], [0.67, 14.3, 52.55], [0.67, 15.39, 50.35], [2.7, 16.77, 50.27], [2.69, 0.67, 48.17], [0.67, 14.1, 48.22], [0.67, 15.39, 46.12], [2.69, 16.76, 46.12], [2.69, 0.65, 44.03], [0.67, 14.07, 44.03], [0.67, 15.39, 41.95], [2.69, 16.76, 41.95], [2.69, 0.65, 39.87], [0.67, 14.07, 39.87], [0.67, 15.39, 37.78], [2.69, 16.76, 37.78], [2.69, 0.65, 35.7], [0.67, 14.07, 35.7], [0.69, 15.45, 33.7], [2.7, 16.84, 33.56], [2.54, 0.72, 31.42], [0.76, 13.94, 31.79], [0.5, 15.65, 30.18], [2.52, 16.71, 29.35], [2.69, 12.88, 51.88], [0.67, 8.4, 52.55], [0.67, 9.5, 50.35], [2.7, 10.87, 50.27], [2.69, 12.46, 48.17], [0.67, 8.21, 48.22], [0.67, 9.5, 46.12], [2.69, 10.86, 46.12], [2.69, 12.44, 44.03], [0.67, 8.18, 44.03], [0.67, 9.5, 41.95], [2.69, 10.86, 41.95], [2.69, 12.44, 39.87], [0.67, 8.18, 39.87], [0.67, 9.5, 37.78], [2.69, 10.86, 37.78], [2.69, 12.44, 35.7], [0.67, 8.18, 35.7], [0.67, 9.47, 33.61], [2.69, 10.82, 33.66], [2.82, 12.33, 31.55], [0.78, 8.18, 31.53], [1.18, 9.61, 29.54], [3.2, 10.95, 29.42]], "relaxed_positions_A": [[2.02, 3.98, 7.93], [2.02, 1.73, 8.64], [2.02, 7.79, 8.62], [4.04, 4.87, 8.65], [4.05, 2.64, 9.4], [2.02, 1.3, 10.91], [4.04, 7.85, 11.54], [2.02, 5.02, 11.61], [4.05, 2.17, 11.76], [2.02, 8.75, 12.4], [0.0, 7.38, 13.92], [0.0, 5.14, 14.59], [2.02, 2.26, 14.65], [2.02, 8.23, 14.72], [2.02, 5.99, 15.39], [0.0, 4.6, 16.86], [0.0, 2.37, 17.53], [0.0, 8.33, 17.6], [2.02, 5.45, 17.66], [2.02, 3.21, 18.33], [0.0, 1.83, 19.8], [2.02, 8.43, 20.47], [0.0, 5.55, 20.54], [2.02, 2.67, 20.6], [2.02, 0.44, 21.27], [2.03, 7.89, 22.8], [2.04, 5.65, 23.5], [0.0, 2.86, 23.52], [0.01, 8.76, 23.58], [0.01, 6.51, 24.34], [2.08, 4.97, 25.79], [2.2, 2.73, 26.43], [0.13, 0.13, 26.21], [0.07, 5.91, 26.6], [0.21, 3.39, 27.51], [0.0, 12.83, 7.93], [4.04, 10.57, 8.64], [4.04, 16.63, 8.62], [2.02, 13.71, 8.65], [2.02, 11.48, 9.4], [0.0, 10.15, 10.91], [2.02, 16.69, 11.54], [0.0, 13.86, 11.61], [2.02, 11.01, 11.76], [0.0, 17.59, 12.4], [2.02, 16.22, 13.92], [2.02, 13.99, 14.59], [0.0, 11.11, 14.65], [4.05, 17.07, 14.72], [0.0, 14.83, 15.39], [2.02, 13.44, 16.86], [2.02, 11.21, 17.53], [2.02, 17.17, 17.6], [4.05, 14.29, 17.66], [0.0, 12.06, 18.33], [2.02, 10.67, 19.8], [0.0, 17.27, 20.47], [2.02, 14.4, 20.54], [4.05, 11.52, 20.6], [0.0, 9.28, 21.27], [-0.0, 16.73, 22.7], [4.01, 14.52, 23.42], [2.04, 11.57, 23.58], [2.03, 17.6, 23.53], [1.99, 15.37, 24.15], [3.96, 14.17, 25.72], [3.9, 11.99, 26.54], [1.52, 8.77, 26.76], [1.96, 15.04, 26.45], [1.87, 12.88, 27.12], [2.7, 6.95, 51.8], [0.68, 2.47, 52.47], [0.68, 3.56, 50.27], [2.7, 4.94, 50.19], [2.7, 6.52, 48.09], [0.68, 2.27, 48.13], [0.68, 3.56, 46.03], [2.7, 4.93, 46.03], [2.7, 6.5, 43.95], [0.67, 2.24, 43.95], [0.68, 3.56, 41.87], [2.7, 4.93, 41.87], [2.7, 6.5, 39.78], [0.67, 2.24, 39.78], [0.68, 3.56, 37.7], [2.7, 4.93, 37.7], [2.7, 6.5, 35.62], [0.67, 2.24, 35.62], [0.65, 3.54, 33.49], [2.69, 4.92, 33.51], [2.76, 6.52, 31.44], [0.52, 2.33, 31.26], [0.3, 3.86, 29.25], [2.34, 5.27, 29.19], [2.7, 1.05, 51.8], [0.68, 14.26, 52.47], [0.68, 15.35, 50.27], [2.7, 16.73, 50.19], [2.7, 0.63, 48.09], [0.68, 14.06, 48.13], [0.68, 15.35, 46.03], [2.7, 16.72, 46.03], [2.7, 0.61, 43.95], [0.67, 14.03, 43.95], [0.68, 15.35, 41.87], [2.7, 16.72, 41.87], [2.7, 0.61, 39.78], [0.67, 14.03, 39.78], [0.68, 15.35, 37.7], [2.7, 16.72, 37.7], [2.7, 0.61, 35.62], [0.67, 14.03, 35.62], [0.7, 15.41, 33.61], [2.71, 16.81, 33.47], [2.54, 0.68, 31.32], [0.77, 13.9, 31.7], [0.52, 15.63, 30.1], [2.53, 16.66, 29.23], [2.7, 12.84, 51.8], [0.68, 8.36, 52.47], [0.68, 9.45, 50.27], [2.7, 10.83, 50.19], [2.7, 12.42, 48.09], [0.68, 8.16, 48.13], [0.68, 9.45, 46.03], [2.7, 10.82, 46.03], [2.7, 12.4, 43.95], [0.67, 8.14, 43.95], [0.68, 9.45, 41.87], [2.7, 10.82, 41.87], [2.7, 12.4, 39.78], [0.67, 8.14, 39.78], [0.68, 9.45, 37.7], [2.7, 10.82, 37.7], [2.7, 12.4, 35.62], [0.67, 8.14, 35.62], [0.68, 9.43, 33.53], [2.7, 10.8, 33.57], [2.83, 12.29, 31.44], [0.76, 8.14, 31.44], [1.13, 9.57, 29.42], [3.16, 10.91, 29.3]], "largest_force_eV_per_A": 0.039}, "run_times": ["structure search with the learned potential PET-MAD and D3 (142 atoms): 162 s on 16 vCPUs (AMD EPYC).", "r²SCAN+rVV10 potentials and edges of a bulk crystal in our DFT code, 2 runs (4 to 5 atoms): 4 to 9 s each on 16 vCPUs (AMD EPYC, Intel Xeon).", "HSE06 band edges of a bulk crystal in our DFT code (5 atoms): 28 s on 16 vCPUs (AMD EPYC).", "HSE06 band edges of a bulk crystal in our DFT code (4 atoms): 7 s on 16 vCPUs (AMD EPYC).", "r²SCAN+rVV10 relaxation of a slab in our DFT code, 5 runs (70 to 142 atoms): 78 to 1,150 s each on 16 vCPUs (AMD EPYC, Intel Xeon).", "r²SCAN+rVV10 single point of a slab in our DFT code, 5 runs (70 to 142 atoms): 82 to 671 s each on 16 vCPUs (AMD EPYC, Intel Xeon)."]}